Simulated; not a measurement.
{"material": "Fm-3m CdO(100) on R3m InSe(0001)", "family": "junctions of semiconductors and insulators", "design": {"substrate": "InSe R3m", "film": "CdO", "fit": 1}, "method": "One abrupt interface between two stoichiometric slabs in vacuum, at 0 K, with the film strained to the substrate. Each crystal was relaxed beforehand in r²SCAN+rVV10 in VASP. The learned potential PET-MAD ranked its faces and endings, and with D3 chose the arrangement, and but for a ferromagnet set the film's thinning and inner displacements and each slab's far face, which DFT holds as they are. r²SCAN+rVV10 in our DFT code (PAW, 480 eV, dipole correction) relaxed up to 6 Å on each side of the interface, and the same atoms of each slab alone, for up to three pairs of endings. The values are those of the pair with the highest work of separation less what its two cuts cost in the potential. Band edges are those of the unstrained bulk crystals in HSE06, plus any spin–orbit shift from r²SCAN in VASP, lined up by the atoms' potentials in each slab's middle, and followed to the interface along any field there.", "check_against_measurements": {"summary": "The valence offsets were compared with published measurements on 103 pairs, whatever face was measured, and the conduction offsets on 40, many of them derived from measured gaps. They were 0.91 and 0.93 eV off (root mean square). Half of the valence offsets were within 0.38 eV, but 19 missed by over 1 eV, and the worst by 3.9 eV. Sorted afterwards, those with a face that is said to be made neutral by a partly filled plane, or with a warning of a field, did no better than predicting no change, and those with a gap of over 6 eV were about 1.2 eV off. The work and the dipole are unchecked. About a fifth of the library was added after this comparison: most of its magnets, ordered alloys and semimetals, every crystal of over 24 atoms, and those with Pr, Nd or a noble gas.", "properties": {"valence offset": {"bar": "missed, with a mean error in a change of 0.92 eV, against a bar of 0.35 and 1.76 for predicting no change", "least_change_taken_as_resolved": "0.95 eV"}, "conduction offset": {"bar": "missed, with a mean error in a change of 0.70 eV, against a bar of 0.35 and 1.42 for predicting no change", "least_change_taken_as_resolved": "0.95 eV"}}}, "known_limit": "Our DFT code often warns that a k-mesh, which is shifted off Γ, lacks the crystal's symmetry. For 107 bulk crystals with that warning, the HSE06 gaps were within 0.1 eV of VASP's. Its effect on the slabs is untested.", "warnings": ["Nothing tests whether the two crystals would react, or whether this interface could be grown. Other faces, endings or oxygen contents can give very different values."], "caution": "Some of these results are doubtful; see the notes after them.", "substrate": {"formula": "InSe", "space_group": "R3m", "lattice_lengths_A": [4.022, 4.022, 25.297], "face": "(0001)", "cells_in_the_ending": 1, "outer_planes_before_relaxing": "Se, In at 1.3 Å", "hse06_gap_eV": 1.12, "spin_orbit_coupling_included": true, "bare_ionisation_energy_eV": 5.68, "bare_electron_affinity_eV": 4.55}, "film": {"formula": "CdO", "space_group": "Fm-3m", "lattice_lengths_A": [4.706, 4.706, 4.706], "face": "(100)", "cells_in_the_ending": 1, "outer_planes_before_relaxing": "CdO, CdO at 2.4 Å", "hse06_gap_eV": 0.88, "spin_orbit_coupling_included": true, "bare_ionisation_energy_eV": 5.68, "bare_electron_affinity_eV": 4.8}, "fit": "6 cells of CdO(100) on 5 of InSe(0001), with [01-1] along [10-10], in 70.0 Å² and 180 atoms; the film is strained by +4.7% and +0.7% in the plane and −2.3% along its normal", "values": {"valence_offset_eV": 0.24, "conduction_offset_eV": -0.0, "work_of_separation_J_per_m2": 0.49, "shortest_distance_across_A": 2.93, "interface_dipole_eV": 0.25, "alignment": "between types I and II, as the two conduction edges are nearly level"}, "standard_errors": {}, "definitions": {"valence_offset_eV": "The film's valence edge less the substrate's.", "conduction_offset_eV": "The film's conduction edge less the substrate's.", "work_of_separation_J_per_m2": "The energy to part the interface into two relaxed slabs, with the film still strained.", "shortest_distance_across_A": "The shortest distance between an atom of the substrate and one of the film.", "interface_dipole_eV": "How far joining raises the film's levels against the substrate's, from where a common vacuum level puts them."}, "search": ["the learned potential PET-MAD, with D3's dispersion, relaxed 32 placings, and has a work of separation of 0.46 J/m² for this one", "InSe ends, before relaxing and in one cell of its face, in Se, In at 1.3 Å", "CdO ends, before relaxing and in one cell of its face, in CdO, CdO at 2.4 Å"], "other_endings": [], "bonding": "shortest distance across 2.93 Å (Cd–Se, the film's atom first); contacts within 1.17 times their covalent radii and 0.7 Å of both atoms' shortest: Cd–Se 4.3 per nm² at 2.93–2.99 Å", "structure": {"cell_A": [[0.0, 6.966, 0.0], [-10.055, -3.483, 0.0], [0.0, 0.0, 60.48]], "symbols": "Se In In Se Se In In Se Se In In Se Se In In Se Se In In Se Se In In Se Se In In Se Se In In Se Se In In Se Se In In Se Se In In Se Se In In Se Se In In Se Se In In Se Se In In Se Cd O Cd O Cd O Cd O Cd O Cd O Cd O Cd O Cd O Cd O Cd O Cd O Cd O Cd O Cd O Cd O Cd O Cd O Cd O Cd O Cd O Cd O Cd O Cd O Cd O Cd O Cd O Cd O Cd O Cd O Cd O Cd O Cd O Cd O Cd O Cd O Cd O Cd O Cd O Cd O Cd O Cd O Cd O Cd O Cd O Cd O Cd O Cd O Cd O Cd O Cd O Cd O Cd O Cd O Cd O Cd O Cd O Cd O Cd O Cd O", "substrate_atoms": 60, "positions_from_the_learned_potential_A": [[-6.03, 3.49, 7.37], [-8.04, 2.33, 8.65], [-8.04, 2.32, 11.44], [-4.02, 0.0, 12.71], [-8.04, 2.32, 15.82], [-6.03, 1.16, 17.09], [-6.03, 1.16, 19.87], [-8.04, 2.32, 21.14], [-6.03, 1.16, 24.25], [-8.04, 0.0, 25.51], [-10.04, 3.44, 28.3], [-6.02, 1.13, 29.57], [-2.01, 3.49, 7.37], [-4.02, 2.33, 8.65], [-4.02, 2.32, 11.44], [-0.0, 0.0, 12.71], [-4.02, 2.32, 15.82], [-2.01, 1.16, 17.09], [-2.01, 1.16, 19.87], [-4.02, 2.32, 21.14], [-2.01, 1.16, 24.25], [-4.02, 0.0, 25.51], [-6.02, 3.44, 28.31], [-2.0, 1.12, 29.56], [-4.02, 0.01, 7.37], [-6.03, -1.15, 8.65], [-6.03, -1.16, 11.44], [-2.01, 3.48, 12.71], [-6.03, -1.16, 15.82], [-4.02, 4.64, 17.09], [-4.02, 4.64, 19.87], [-6.03, -1.16, 21.14], [-4.02, 4.64, 24.25], [-6.04, 3.48, 25.51], [-8.04, -0.04, 28.31], [-4.03, 4.61, 29.59], [-8.04, 0.01, 7.37], [-10.05, -1.15, 8.65], [-0.0, 2.32, 11.44], [-6.03, 3.48, 12.71], [-0.0, 2.32, 15.82], [-8.04, -2.32, 17.09], [-8.04, -2.32, 19.87], [0.0, 2.32, 21.14], [-8.04, -2.32, 24.25], [-10.06, -3.48, 25.51], [-2.0, 3.45, 28.32], [-8.05, -2.36, 29.57], [-10.05, -3.48, 7.37], [-2.01, 5.81, 8.65], [-2.01, 5.81, 11.44], [-8.04, 0.0, 12.71], [-2.01, 5.81, 15.82], [-10.06, 1.16, 17.09], [0.0, 4.64, 19.87], [-2.01, 5.81, 21.14], [-0.0, 4.64, 24.25], [-2.01, 3.49, 25.51], [-4.02, -0.05, 28.3], [-10.04, 1.13, 29.59], [-3.64, 2.91, 53.09], [-1.96, 1.17, 53.11], [-1.96, 1.17, 50.82], [-3.64, 2.91, 50.81], [-3.64, 2.91, 48.54], [-1.96, 1.17, 48.54], [-1.96, 1.17, 46.24], [-3.64, 2.91, 46.24], [-3.64, 2.91, 43.94], [-1.96, 1.17, 43.94], [-1.96, 1.17, 41.64], [-3.64, 2.91, 41.64], [-3.64, 2.91, 39.34], [-1.96, 1.17, 39.34], [-1.96, 1.17, 37.05], [-3.64, 2.91, 37.05], [-3.64, 2.9, 34.76], [-1.96, 1.16, 34.77], [-1.97, 1.16, 32.49], [-3.64, 2.9, 32.49], [-3.64, -0.57, 53.09], [-1.96, 4.65, 53.11], [-1.96, 4.65, 50.82], [-3.64, -0.57, 50.81], [-3.64, -0.57, 48.54], [-1.96, 4.65, 48.54], [-1.96, 4.65, 46.24], [-3.64, -0.57, 46.24], [-3.64, -0.57, 43.94], [-1.96, 4.65, 43.94], [-1.96, 4.65, 41.64], [-3.64, -0.57, 41.64], [-3.64, -0.57, 39.34], [-1.96, 4.65, 39.34], [-1.96, 4.65, 37.05], [-3.64, -0.57, 37.05], [-3.64, -0.58, 34.76], [-1.96, 4.64, 34.78], [-1.96, 4.64, 32.5], [-3.64, -0.6, 32.49], [-6.99, 2.91, 53.09], [-5.32, 1.17, 53.11], [-5.31, 1.17, 50.82], [-6.99, 2.91, 50.81], [-6.99, 2.91, 48.54], [-5.31, 1.17, 48.54], [-5.31, 1.17, 46.24], [-6.99, 2.91, 46.24], [-6.99, 2.91, 43.94], [-5.31, 1.17, 43.94], [-5.31, 1.17, 41.64], [-6.99, 2.91, 41.64], [-6.99, 2.91, 39.34], [-5.31, 1.17, 39.34], [-5.31, 1.17, 37.05], [-6.99, 2.91, 37.05], [-6.99, 2.91, 34.76], [-5.31, 1.17, 34.77], [-5.31, 1.17, 32.49], [-6.98, 2.93, 32.48], [-6.99, -0.57, 53.09], [-5.32, 4.65, 53.11], [-5.31, 4.65, 50.82], [-6.99, -0.57, 50.81], [-6.99, -0.57, 48.54], [-5.31, 4.65, 48.54], [-5.31, 4.65, 46.24], [-6.99, -0.57, 46.24], [-6.99, -0.57, 43.94], [-5.31, 4.65, 43.94], [-5.31, 4.65, 41.64], [-6.99, -0.57, 41.64], [-6.99, -0.57, 39.34], [-5.31, 4.65, 39.34], [-5.31, 4.65, 37.05], [-6.99, -0.57, 37.05], [-6.99, -0.57, 34.76], [-5.32, 4.65, 34.77], [-5.31, 4.65, 32.49], [-7.0, -0.55, 32.48], [-0.28, 6.39, 53.09], [-8.67, 1.17, 53.11], [-8.67, 1.17, 50.82], [-0.29, 6.39, 50.81], [-0.29, 6.39, 48.54], [-8.66, 1.17, 48.54], [-8.66, 1.17, 46.24], [-0.29, 6.39, 46.24], [-0.29, 6.39, 43.94], [-8.66, 1.17, 43.94], [-8.66, 1.17, 41.64], [-0.29, 6.39, 41.64], [-0.29, 6.39, 39.34], [-8.66, 1.17, 39.34], [-8.66, 1.17, 37.05], [-0.29, 6.39, 37.05], [-0.29, 6.39, 34.76], [-8.66, 1.17, 34.77], [-8.67, 1.17, 32.49], [-0.28, 6.38, 32.49], [-0.28, 2.91, 53.09], [-8.67, -2.32, 53.11], [-8.67, -2.32, 50.82], [-0.29, 2.91, 50.81], [-0.29, 2.91, 48.54], [-8.66, -2.32, 48.54], [-8.66, -2.32, 46.24], [-0.29, 2.91, 46.24], [-0.29, 2.91, 43.94], [-8.66, -2.32, 43.94], [-8.66, -2.32, 41.64], [-0.29, 2.91, 41.64], [-0.29, 2.91, 39.34], [-8.66, -2.32, 39.34], [-8.66, -2.32, 37.05], [-0.29, 2.91, 37.05], [-0.29, 2.91, 34.76], [-8.67, -2.31, 34.77], [-8.67, -2.31, 32.49], [-0.29, 2.9, 32.49]], "relaxed_positions_A": [[-6.03, 3.49, 7.37], [-8.04, 2.33, 8.65], [-8.04, 2.32, 11.44], [-4.02, 0.0, 12.71], [-8.04, 2.32, 15.82], [-6.03, 1.16, 17.09], [-6.03, 1.16, 19.87], [-8.04, 2.32, 21.14], [-6.03, 1.16, 24.25], [-8.04, 0.0, 25.52], [-10.04, 3.44, 28.31], [-6.03, 1.14, 29.57], [-2.01, 3.49, 7.37], [-4.02, 2.33, 8.65], [-4.02, 2.32, 11.44], [0.0, 0.0, 12.71], [-4.02, 2.32, 15.82], [-2.01, 1.16, 17.09], [-2.01, 1.16, 19.87], [-4.02, 2.32, 21.14], [-2.01, 1.16, 24.25], [-4.02, -0.0, 25.52], [-6.01, 3.45, 28.31], [-2.01, 1.13, 29.55], [-4.02, 0.01, 7.37], [-6.03, -1.15, 8.65], [-6.03, -1.16, 11.44], [-2.01, 3.48, 12.71], [-6.03, -1.16, 15.82], [-4.02, 4.64, 17.09], [-4.02, 4.64, 19.87], [-6.03, -1.16, 21.14], [-4.02, 4.64, 24.25], [-6.04, 3.48, 25.52], [-8.06, -0.03, 28.31], [-4.02, 4.62, 29.6], [-8.04, 0.01, 7.37], [-10.05, -1.15, 8.65], [0.0, 2.32, 11.44], [-6.03, 3.48, 12.71], [0.0, 2.32, 15.82], [-8.04, -2.32, 17.09], [-8.04, -2.32, 19.87], [0.0, 2.32, 21.14], [-8.04, -2.32, 24.25], [-10.06, -3.48, 25.52], [-2.01, 3.46, 28.32], [-8.04, -2.35, 29.57], [-10.05, -3.48, 7.37], [-2.01, 5.81, 8.65], [-2.01, 5.81, 11.44], [-8.04, 0.0, 12.71], [-2.01, 5.81, 15.82], [-10.06, 1.16, 17.09], [0.0, 4.64, 19.87], [-2.01, 5.81, 21.14], [0.0, 4.64, 24.25], [-2.01, 3.48, 25.52], [-4.03, -0.04, 28.31], [-10.05, 1.14, 29.6], [-3.64, 2.91, 53.06], [-1.97, 1.17, 53.08], [-1.96, 1.17, 50.8], [-3.64, 2.91, 50.79], [-3.64, 2.91, 48.51], [-1.96, 1.17, 48.51], [-1.96, 1.17, 46.21], [-3.64, 2.91, 46.21], [-3.64, 2.91, 43.92], [-1.96, 1.17, 43.92], [-1.96, 1.17, 41.62], [-3.64, 2.91, 41.62], [-3.64, 2.91, 39.32], [-1.96, 1.17, 39.32], [-1.96, 1.17, 37.02], [-3.64, 2.91, 37.02], [-3.64, 2.91, 34.74], [-1.96, 1.16, 34.74], [-1.96, 1.16, 32.48], [-3.64, 2.9, 32.46], [-3.64, -0.57, 53.06], [-1.97, 4.65, 53.08], [-1.96, 4.65, 50.8], [-3.64, -0.57, 50.79], [-3.64, -0.57, 48.51], [-1.96, 4.65, 48.51], [-1.96, 4.65, 46.21], [-3.64, -0.57, 46.21], [-3.64, -0.57, 43.92], [-1.96, 4.65, 43.92], [-1.96, 4.65, 41.62], [-3.64, -0.57, 41.62], [-3.64, -0.57, 39.32], [-1.96, 4.65, 39.32], [-1.96, 4.65, 37.02], [-3.64, -0.57, 37.02], [-3.64, -0.58, 34.74], [-1.96, 4.65, 34.75], [-1.96, 4.65, 32.49], [-3.64, -0.6, 32.45], [-6.99, 2.91, 53.06], [-5.32, 1.17, 53.08], [-5.32, 1.17, 50.8], [-6.99, 2.91, 50.79], [-6.99, 2.91, 48.51], [-5.31, 1.17, 48.51], [-5.31, 1.17, 46.21], [-6.99, 2.91, 46.21], [-6.99, 2.91, 43.92], [-5.31, 1.17, 43.92], [-5.31, 1.17, 41.62], [-6.99, 2.91, 41.62], [-6.99, 2.91, 39.32], [-5.31, 1.17, 39.32], [-5.31, 1.17, 37.02], [-6.99, 2.91, 37.02], [-6.99, 2.91, 34.74], [-5.31, 1.17, 34.74], [-5.31, 1.17, 32.48], [-6.99, 2.93, 32.45], [-6.99, -0.57, 53.06], [-5.32, 4.65, 53.08], [-5.32, 4.65, 50.8], [-6.99, -0.57, 50.79], [-6.99, -0.57, 48.51], [-5.31, 4.65, 48.51], [-5.31, 4.65, 46.21], [-6.99, -0.57, 46.21], [-6.99, -0.57, 43.92], [-5.31, 4.65, 43.92], [-5.31, 4.65, 41.62], [-6.99, -0.57, 41.62], [-6.99, -0.57, 39.32], [-5.31, 4.65, 39.32], [-5.31, 4.65, 37.02], [-6.99, -0.57, 37.02], [-6.99, -0.57, 34.74], [-5.32, 4.65, 34.74], [-5.32, 4.65, 32.48], [-7.0, -0.55, 32.45], [-0.29, 6.39, 53.06], [-8.67, 1.17, 53.08], [-8.67, 1.17, 50.8], [-0.29, 6.39, 50.79], [-0.29, 6.39, 48.51], [-8.67, 1.17, 48.51], [-8.67, 1.17, 46.21], [-0.29, 6.39, 46.21], [-0.29, 6.39, 43.92], [-8.67, 1.17, 43.92], [-8.67, 1.17, 41.62], [-0.29, 6.39, 41.62], [-0.29, 6.39, 39.32], [-8.67, 1.17, 39.32], [-8.67, 1.17, 37.02], [-0.29, 6.39, 37.02], [-0.29, 6.39, 34.74], [-8.66, 1.17, 34.74], [-8.66, 1.17, 32.48], [-0.29, 6.38, 32.46], [-0.29, 2.91, 53.06], [-8.67, -2.32, 53.08], [-8.67, -2.32, 50.8], [-0.29, 2.91, 50.79], [-0.29, 2.91, 48.51], [-8.67, -2.31, 48.51], [-8.67, -2.31, 46.21], [-0.29, 2.91, 46.21], [-0.29, 2.91, 43.92], [-8.67, -2.31, 43.92], [-8.67, -2.31, 41.62], [-0.29, 2.91, 41.62], [-0.29, 2.91, 39.32], [-8.67, -2.31, 39.32], [-8.67, -2.31, 37.02], [-0.29, 2.91, 37.02], [-0.29, 2.91, 34.74], [-8.67, -2.31, 34.74], [-8.67, -2.31, 32.48], [-0.29, 2.91, 32.46]], "largest_force_eV_per_A": 0.034}, "notes_on_the_results": {"warnings": ["r²SCAN all but closes CdO's gap, so its edges are less sure."]}, "run_times": ["structure search with the learned potential PET-MAD and D3 (180 atoms): 207 s on 16 vCPUs (AMD EPYC).", "r²SCAN+rVV10 potentials and edges of a bulk crystal in our DFT code, 2 runs (2 to 4 atoms): 6 to 8 s each on 16 vCPUs (AMD EPYC, Intel Xeon).", "HSE06 band edges of a bulk crystal in our DFT code, 2 runs (2 to 4 atoms): 5 to 13 s each on 16 vCPUs (AMD EPYC).", "r²SCAN+rVV10 relaxation of a slab in our DFT code, 3 runs (60 to 180 atoms): 59 to 1,506 s each on 16 vCPUs (AMD EPYC, Intel Xeon).", "r²SCAN+rVV10 single point of a slab in our DFT code, 3 runs (60 to 180 atoms): 36 to 342 s each on 16 vCPUs (AMD EPYC, Intel Xeon)."]}